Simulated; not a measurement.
{"property": "nucleation of a metal on a surface: a small cluster, flat against heaped", "metal": "W", "atoms": 5, "substrate": "bare monoclinic ZrO₂(-111)", "series": ["W clusters on bare monoclinic ZrO₂(-111), by the number of atoms", "Clusters of 5 atoms on bare monoclinic ZrO₂(-111), by the metal", "Clusters of 5 W atoms, by the substrate"], "slab": "The slab was cut from the bulk crystal, with 3 trilayers, of which the lowest is held. Its back is bare and relaxed. Its cell has 108 atoms.", "method": "Plane-wave PAW DFT, with a dipole correction, a 2×2 k-mesh and 0.03 eV of Gaussian smearing, from which the energies are extrapolated to none. r²SCAN+rVV10 (cutoff 570 eV) chose the structures. PBEsol (510 eV) and rev-vdW-DF2 (510 eV) relaxed those again wherever they give a value, with no wider search. All are on r²SCAN+rVV10's lattice. In the DFT code each final energy had a search for lower electronic states with collinear spins, which doesn't try every magnetic order. There is no spin–orbit, zero-point or thermal term, and no vibrations were calculated. The free atom is in each method's lowest state, which needn't be the real atom's.", "search": "The learned potentials PET-MAD-S v1.6.0 and PET-OMat-S v1.0.0 (with D3) and a third one relaxed 490 random, grown and altered starts, and any that split or came within 4.3 Å of its periodic image was dropped. r²SCAN+rVV10 at 450 eV on a 1×1 k-mesh shifted off Γ began to relax 24 of their low structures, and went on with 9, of which 5 had the full settings. A potential also chose some of the relaxations' steps, but every structure here ends on DFT's own forces (at most 0.06 eV/Å, or 0.08 in the other relaxed methods).", "definitions": "A cluster is heaped if an atom sits on top of others, or stands over 1.2 Å above one and clearly further from the slab, so an upright one counts. Any other is called flat, and can be tilted, puckered or even three-dimensional. Either may be a saddle. One under which a bond of the slab has parted counts apart, as reacted. Reactions, alloying and defects weren't searched for. But for their difference, the energies are of the lower of flat and heaped, and a positive binding is a gain.", "known_errors": "This method missed our own marks against measurements. In r²SCAN+rVV10, dimers' binding on metals had a median error of 47% (0.09 eV; always guessing the measured median gives 34%), too strong in 6 of 14, with the right sign in 10 of 11 changes over 0.1 eV. Lone atoms' binding, nearly all on metals, had a median error of 26% (0.53 eV; always guessing the measured median gives 15%), too strong in 21 of 26, with the right sign in 48 of 62 changes over 0.1 eV. Whether the flat cluster of six is the lower gave the observed wetting in 50 of 59 pairs, and wrongly said 'wets' in 9 and 'does not wet' in 0, while guessing that metals alone are wetted gets 50. No nitride, silica or passivated face was among these. A search of twice the effort from another seed, on 25 random pairs of this sort, ended over 0.1 eV lower for 8 of 129 structures and as much higher for 1 (by at most 1.2 eV, or 11% of that one's binding against free atoms). It found 6 forms that the first hadn't, and missed 3. With a denser mesh (and a metal one layer thicker) or a wider sheet, the binding per atom of 12 clusters of four against free atoms moved by at most 0.09 eV (2%). Heaped less flat moved by at most 0.11 eV (10% of its mean size), but for one case whose new search missed the lowest heap, by 2.0 eV.", "doubts": ["Some of these results are doubtful; see the notes after them."], "energies_eV": {"heaped less flat, for the whole cluster (positive if flat is lower)": {"r²SCAN+rVV10": -1.11, "PBEsol": -1.26, "rev-vdW-DF2": -1.16}, "binding per atom, against lone adatoms": {"r²SCAN+rVV10": 2.89, "PBEsol": 2.84, "rev-vdW-DF2": 2.85}, "binding of the last atom, against a lone adatom": {"r²SCAN+rVV10": 3.68, "PBEsol": 3.92, "rev-vdW-DF2": 3.8}, "energy per atom over the bulk metal": {"r²SCAN+rVV10": 3.02, "PBEsol": 2.91, "rev-vdW-DF2": 2.79}, "binding per atom, against free atoms": {"r²SCAN+rVV10": 5.33, "PBEsol": 6.23, "rev-vdW-DF2": 5.95}, "binding against two clusters, of 3 and 2 atoms": {"r²SCAN+rVV10": 4.86, "PBEsol": 4.79, "rev-vdW-DF2": 4.64}}, "agreement_on_the_sign": {"heaped less flat, for the whole cluster (positive if flat is lower)": "all 3 methods agree", "binding per atom, against lone adatoms": "all 3 methods agree"}, "reacted_over_the_lowest_intact_in_r²SCAN+rVV10_eV": -0.14, "structures_in_r²SCAN+rVV10": {"surface_cell_ang": [[11.97, 0.0], [-4.98, 11.11]], "flat": {"shape": "planar", "raised_atoms": 0, "distances_between_neighbours_ang": [2.31, 2.36, 2.45, 2.52, 2.58, 2.66, 2.87], "each_atom's_nearest_in_the_slab_ang": ["O 2.00", "O 2.16", "O 2.06", "O 2.06", "O 2.02"], "heights_over_the_clean_slab's_highest_atom_but_H_ang": [1.29, 1.42, 1.09, 0.79, 1.47], "largest_move_of_a_slab_atom_but_H_ang": 0.81, "bader_charge_e": 1.03, "atoms'_Hirshfeld_moments_muB": [0.7, -0.7, 0.1, 0.2, -0.4], "moment_of_the_cell_muB": 0.0, "highest_filled_and_lowest_empty_level_on_the_mesh_from_the_vacuum_eV": [-4.34, -3.65], "binding_within_the_cluster_lifted_off_and_frozen_eV": 15.62, "binding_of_that_frozen_cluster_to_the_slab_eV": 9.94, "distance_to_its_periodic_image_ang": 8.0, "atoms_from_its_middle_ang": ["W -0.56 -1.92 0.07", "W -2.41 -0.55 0.21", "W 1.61 -0.38 -0.12", "W -0.45 0.91 -0.42", "W 1.81 1.94 0.26"], "nearest_slab_atoms_ang": ["O -0.84 -3.49 -1.14", "O 2.53 2.88 -1.39", "O 2.69 -1.20 -1.67", "O -0.65 1.17 -2.46", "O -3.73 -0.90 -1.45", "O -0.55 3.45 -1.13", "Zr 0.51 -0.71 -2.66", "Zr -2.69 0.67 -2.44", "Zr 3.70 0.85 -1.97", "Zr -2.60 -2.74 -2.10", "Zr 0.71 2.81 -2.63", "O -1.52 -1.27 -2.90"]}, "heaped": {"shape": "three-dimensional", "raised_atoms": 1, "distances_between_neighbours_ang": [2.35, 2.38, 2.42, 2.43, 2.47, 2.49, 2.77, 2.84, 3.04], "each_atom's_nearest_in_the_slab_ang": ["O 2.02, O 2.28", "Zr 3.13, O 3.19, O 3.55", "O 2.19", "O 2.12, O 2.14", "O 4.17"], "heights_over_the_clean_slab's_highest_atom_but_H_ang": [0.87, 1.93, 1.14, 0.86, 2.89], "largest_move_of_a_slab_atom_but_H_ang": 0.39, "bader_charge_e": 0.97, "atoms'_Hirshfeld_moments_muB": [0.2, 0.0, -0.3, 0.3, 0.0], "moment_of_the_cell_muB": 0.0, "highest_filled_and_lowest_empty_level_on_the_mesh_from_the_vacuum_eV": [-3.67, -3.03], "binding_within_the_cluster_lifted_off_and_frozen_eV": 18.41, "binding_of_that_frozen_cluster_to_the_slab_eV": 8.27, "distance_to_its_periodic_image_ang": 8.4, "atoms_from_its_middle_ang": ["W -0.43 -1.48 -0.67", "W -1.76 0.34 0.39", "W 1.89 0.01 -0.40", "W -0.04 1.53 -0.68", "W 0.34 -0.41 1.35"], "nearest_slab_atoms_ang": ["O -0.68 -3.34 -1.43", "O -0.31 1.41 -2.77", "O -0.11 3.54 -1.42", "O 2.99 -0.92 -2.04", "O -1.12 -1.07 -2.80", "Zr 0.91 -0.42 -2.90", "Zr -2.46 -2.65 -2.48", "Zr 1.12 3.05 -3.08", "Zr 4.00 1.19 -2.35", "Zr -2.37 0.78 -2.64", "O -3.56 -0.76 -2.00"]}, "reacted": {"shape": "three-dimensional", "distances_between_neighbours_ang": [2.34, 2.39, 2.44, 2.45, 2.57, 2.6, 2.9, 3.0, 3.02], "each_atom's_nearest_in_the_slab_ang": ["O 2.14, O 2.28", "Zr 4.14", "O 2.12", "O 2.04, O 2.13", "O 1.97"], "heights_over_the_clean_slab's_highest_atom_but_H_ang": [0.72, 2.77, 1.41, 0.79, 1.22], "slab_bonds_parted": {"O–Zr": 1}, "largest_move_of_a_slab_atom_but_H_ang": 1.52, "bader_charge_e": 1.15, "atoms'_Hirshfeld_moments_muB": [0.0, 0.0, 0.0, 0.0, 0.0], "moment_of_the_cell_muB": 0.0, "highest_filled_and_lowest_empty_level_on_the_mesh_from_the_vacuum_eV": [-3.82, -3.03], "distance_to_its_periodic_image_ang": 8.1, "atoms_from_its_middle_ang": ["W 1.01 1.06 -0.66", "W 0.57 -0.19 1.39", "W -1.32 -0.74 0.03", "W 0.92 -1.83 -0.59", "W -1.18 1.70 -0.16"], "nearest_slab_atoms_ang": ["O -1.83 3.36 -1.01", "O 1.01 -3.78 -1.21", "O -2.10 -1.61 -1.74", "O 0.48 -1.71 -2.68", "O 1.53 3.02 -1.33", "O 1.35 0.82 -2.91", "Zr -0.68 0.06 -2.55", "Zr 2.53 -0.99 -2.80", "Zr -0.87 -3.34 -2.27", "Zr 2.66 2.45 -2.97", "Zr -3.12 2.70 -2.59"]}}, "lone_adatom": {"binding_against_the_free_atom_eV": {"r²SCAN+rVV10": 2.45, "PBEsol": 3.39, "rev-vdW-DF2": 3.09}, "in_r²SCAN+rVV10": {"each_atom's_nearest_in_the_slab_ang": ["O 1.97, O 2.06"], "heights_over_the_clean_slab's_highest_atom_but_H_ang": [0.33], "largest_move_of_a_slab_atom_but_H_ang": 0.71, "bader_charge_e": 0.61, "atoms'_Hirshfeld_moments_muB": [0.0], "moment_of_the_cell_muB": 0.0, "highest_filled_and_lowest_empty_level_on_the_mesh_from_the_vacuum_eV": [-4.03, -2.85]}}, "free_atom's_unpaired_electrons": {"r²SCAN+rVV10": 6.0, "PBEsol": 6.0, "rev-vdW-DF2": 6.0, "HSE06+D3(BJ)": 6.0}, "bulk_metal_cohesive_energy_eV": {"r²SCAN+rVV10": 8.35, "PBEsol": 9.14, "rev-vdW-DF2": 8.73}, "clean_slab_in_r²SCAN+rVV10": {"band_edges_from_the_vacuum_on_a_2x2_mesh_through_Gamma_eV": [-6.85, -2.73]}, "other_runs": "Those of the lone adatom, the clean slab and the other references are in this pair's record of two atoms, and each smaller cluster's in its own.", "notes_on_the_results": {"doubts": ["With 1, 2, 3 and 5 W a reacted structure lies lower in r²SCAN+rVV10, so the intact ones that the energies use are only metastable."]}, "run_times": ["relaxations with a learned potential, and not DFT, 5 runs (113 atoms): 1 to 29 s each on one shared H100.", "search for a cluster's structures on the learned potential PET-MAD-S v1.6.0 (113 atoms): 696 s on 8 vCPUs (Intel Xeon).", "search for a cluster's structures on the learned potential PET-OMat-S v1.0.0 (113 atoms): 650 s on 8 vCPUs (AMD EPYC).", "r²SCAN+rVV10 points of a first look at a cluster, in the DFT code, 14 runs (113 atoms): 19 to 27 s each on one H100.", "r²SCAN+rVV10 points of a first look at a cluster (first steps chosen on PET-MAD-S v1.6.0, corrected to them), in the DFT code, 3 runs (113 atoms): 32 to 42 s each on one H100.", "r²SCAN+rVV10 points of a first look at a cluster (first steps chosen on PET-OMat-S v1.0.0, corrected to them), in the DFT code, 7 runs (113 atoms): 27 to 45 s each on one H100.", "r²SCAN+rVV10 points that relax a cluster, in the DFT code, 5 runs (113 atoms): 14 to 27 s each on one H100.", "r²SCAN+rVV10 points that relax a cluster (first steps chosen on PET-OMat-S v1.0.0, corrected to them), in the DFT code, 2 runs (113 atoms): 32 to 45 s each on one H100.", "r²SCAN+rVV10 points that relax a cluster (first steps chosen on PET-MAD-S v1.6.0, corrected to them), in the DFT code, 2 runs (113 atoms): 35 to 36 s each on one H100.", "r²SCAN+rVV10 points that relax a cluster, with the search for lower states, in the DFT code, 3 runs (113 atoms): 47 to 70 s each on one H100.", "r²SCAN+rVV10 points that relax a cluster, with the search for lower states (first steps chosen on PET-MAD-S v1.6.0, corrected to them), in the DFT code, 2 runs (113 atoms): 51 to 74 s each on one H100.", "PBEsol points that relax a cluster, with the search for lower states, in the DFT code, 2 runs (113 atoms): 46 to 66 s each on one H100.", "rev-vdW-DF2 points that relax a cluster, with the search for lower states, in the DFT code, 2 runs (113 atoms): 47 to 72 s each on one H100.", "r²SCAN+rVV10 single points of a cluster lifted off its slab, with the search for lower states, in the DFT code, 2 runs (5 atoms): 20 s each on one H100."]}